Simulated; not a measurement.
{"subject": "Diffusion of Al in place of Ta, with one Ta vacancy, along the Σ7 (21-30) twin boundary of TaN (WC type)", "series": ["Vacancies, alone or with a guest, diffusing along the Σ7 (21-30) twin boundary of TaN (WC type), in which the moving element changes", "Diffusion of Al in place of Ta, with one Ta vacancy, along grain boundaries of TaN (WC type), in which the boundary changes"], "method": "Plane-wave PAW r²SCAN, at a cutoff of 510 eV, with no spin–orbit coupling, zero-point energy, tunnelling or entropy. The periodic cell has 208 sites and one defect, 9.7 Å from its images. Its size is fixed, as are the atoms at its second boundary, 13.0 Å away. The perfect crystal's cell has 128 sites, and meshes that are about as dense. The perfect crystal's lowest form was also relaxed in r²SCAN in a cell of 432 sites. That changes its lowest energy by -0.21 eV in r²SCAN, and the segregation energies count from there. PBEsol and RPBE take r²SCAN's change. The perfect crystal's barriers are still the smaller cell's. A learned potential proposed the defect's forms and the hops between them, some of several atoms at once, within about 4.5 Å of the boundary. An optimiser of ours then relaxed on r²SCAN's forces the forms that might be lowest, and the forms and saddles of the lowest routes, aiming at 0.03 eV/Å, on 4 k-points and with a Gaussian smearing of 0.25 eV. Those runs had no spin. It passed by those of the host's hops that the potential, corrected by the case's DFT results, put about 0.3 eV or more under their route's top. For some lesser hop it found only a path that stays under the route's top, and no saddle. Hops in which atoms pass from site to site in a ring round the cell were left out. Each relaxed hop was traced from end to end, in steps that move no atom by more than about 1 Å, so a short one may have no points but its ends and its top. No frequencies were calculated. Each energy is a single point on 23 k-points, with a search for lower electronic states, extrapolated from a smearing of 0.15 eV. There the program solves a few k-points and interpolates to the rest, and the search's trials take a coarser mesh. The other methods are such single points on r²SCAN's deciding structures, on 23 k-points, scaled to their own volume of TaN: PBEsol (480 eV, lengths × 0.9954) and RPBE (480 eV, lengths × 1.0098). Lengths, charges and moments are r²SCAN's. A route is a chain of hops that carries Al on without end, at least partly along the named direction, and its migration barrier is its highest point over that defect's lowest form. A guest and its vacancy or extra atom travel together, within about half the cell's width, so routes on which they part are left out. Of the host's atoms only Ta was sent from site to site, so forms and routes with antisites weren't sought, though any that turned up count. They could raise or lower the barrier. Each migration barrier counts from the lowest state in its own cell, so where the boundary binds the mover it can have a higher one than the crystal and still carry more.", "known_errors": "In random cases without a gap, a second search, twice as hard and on another potential, changed the easiest direction's value by 0.03 eV on average (2% of the mean value), and by over 0.1 eV in 4 of 32, and the other direction's by 0.02 eV on average (1% of the mean value), and by over 0.1 eV in 3 of 32. In tests, mostly of metals' grain boundaries, a new search in a cell of about twice the area changed the easiest direction's value by 0.15 eV on average (8% of the mean value), and by over 0.1 eV in 7 of 12, and the other direction's by 0.13 eV on average (6% of the mean value), and by over 0.1 eV in 3 of 11. One ordered boundary or interface at 0 K isn't a real one, which is more disordered and has many routes. ", "lab_check": "Too few measurements could be compared to pass or fail our migration barriers in conducting compounds. The mean error of r²SCAN was 1.56 eV for 3 loosely measured activation energies of guests in films of TiN (205% of their size, with all of ours too high). Such measurements disagree widely, and a film may have open gaps between its grains.", "clean_boundary": {"method": "r²SCAN", "crystal": "WC type", "sigma": 7, "disorientation_deg": 38.21, "energy_J_m2": 2.008, "excess_volume_A": 0.55, "work_of_separation_J_m2": 4.87, "roomiest_hole_radius_A": 2.34, "roomiest_hole_radius_in_the_bulk_A": 1.84, "repeat_in_coincidence_cells": 1, "found_by": "A search of 1,916 trials on interatomic potentials, ranked by the learned PET-MAD, varied the grains' slide, the boundary's number of atoms and its repeat, at the crystal's composition. r²SCAN relaxed the lowest candidates, and this is the lowest of those that ended soundly, or the simplest that ties with it. Another form lies within 3% of its energy.", "parted_faces": "That work of separation is to the faces that its cut leaves. "}, "doubts": ["Some of these results are doubtful; see the notes after them."], "in_the_perfect_crystal": [{"defect": "Al in place of Ta, with one Ta vacancy", "searched": {"PET-MAD": {"starts": 41, "forms": 24, "paths": 173}, "r²SCAN": {"forms": 8, "paths": 3, "further_tops_looked_at": 4}}, "forms": [{"form": "A", "Al": {"neighbours_A": {"N": [1.85, 1.85, 1.85]}, "next_atom_beyond_those_A": 3.12, "Voronoi_volume_A3": 13.0, "from_the_nearest_Ta_site_A": 1.1, "Bader_charge_e": 2.37, "moment_muB": -0.0}, "emptiest_Ta_site_before_it_was_emptied": {"neighbours_A": {"N": [2.23, 2.23, 2.23, 2.23, 2.23, 2.23]}, "next_atom_beyond_those_A": 2.88, "Voronoi_volume_A3": 10.8}, "nearest_atom_to_that_site_now_A": 1.79, "Al_to_that_A": 1.79, "over_the_lowest_form_eV": {"r²SCAN": 0.0}}, {"form": "B", "Al": {"neighbours_A": {"N": [2.14, 2.14, 2.22, 2.22, 2.28, 2.28]}, "next_atom_beyond_those_A": 2.79, "Voronoi_volume_A3": 10.7, "from_the_nearest_Ta_site_A": 0.14, "Bader_charge_e": 2.4}, "emptiest_Ta_site_before_it_was_emptied": {"neighbours_A": {"N": [2.23, 2.23, 2.23, 2.23, 2.23, 2.23]}, "next_atom_beyond_those_A": 2.88, "Voronoi_volume_A3": 10.8}, "nearest_atom_to_that_site_now_A": 2.32, "Al_to_that_A": 3.03, "over_the_lowest_form_eV": {"r²SCAN": 0.05}}], "main_hops": [{"hop": 1, "between_forms": ["B", "B"], "atoms_that_move_A": [["Al", 3.13]], "Al_at_the_top": {"neighbours_A": {"N": [1.83, 1.83]}, "next_atom_beyond_those_A": 2.47, "Voronoi_volume_A3": 12.4, "Bader_charge_e": 2.26, "moment_muB": 0.07}, "top_over_its_two_ends_eV": {"r²SCAN": [1.14, 1.14]}, "top_over_the_lowest_form_eV": {"r²SCAN": 1.19}}, {"hop": 2, "between_forms": ["B", "B"], "atoms_that_move_A": [["Ta", 2.77]], "Ta_at_the_top": {"neighbours_A": {"N": [1.94, 1.94]}, "next_atom_beyond_those_A": 2.55, "Voronoi_volume_A3": 12.9, "Bader_charge_e": 1.95, "moment_muB": 0.21}, "top_over_its_two_ends_eV": {"r²SCAN": [3.34, 3.34]}, "top_over_the_lowest_form_eV": {"r²SCAN": 3.39}}], "lowest_route_in_any_direction": {"hops_in_a_repeat": 4, "repeat_A": 2.94, "highest_hop": 2, "migration_barrier_eV": {"r²SCAN": 3.39, "PBEsol": 3.39, "RPBE": 3.16}}}], "at_the_boundary": [{"defect": "Al in place of Ta, with one Ta vacancy", "searched": {"PET-MAD": {"starts": 168, "forms": 237, "paths": 861}, "r²SCAN": {"forms": 54, "paths": 33, "further_tops_looked_at": 23}}, "forms": [{"form": "A", "Al": {"height_A": 1.65, "neighbours_A": {"N": [1.85, 1.89, 1.9, 1.9]}, "next_atom_beyond_those_A": 2.82, "Voronoi_volume_A3": 10.6, "from_the_nearest_Ta_site_A": 0.21, "Bader_charge_e": 2.49, "moment_muB": -0.0}, "emptiest_Ta_site_before_it_was_emptied": {"height_A": 3.78, "neighbours_A": {"N": [2.12, 2.12, 2.22, 2.22, 2.24, 2.24]}, "next_atom_beyond_those_A": 2.88, "Voronoi_volume_A3": 10.6}, "nearest_atom_to_that_site_now_A": 2.16, "Al_to_that_A": 3.54, "over_the_lowest_form_eV": {"r²SCAN": 0.0}}, {"form": "B", "Al": {"height_A": 1.67, "neighbours_A": {"N": [1.84, 1.91, 1.91, 1.98]}, "next_atom_beyond_those_A": 2.87, "Voronoi_volume_A3": 11.4, "from_the_nearest_Ta_site_A": 0.24, "Bader_charge_e": 2.49, "moment_muB": 0.01}, "emptiest_Ta_site_before_it_was_emptied": {"height_A": 1.6, "neighbours_A": {"N": [2.0, 2.06, 2.08, 2.08]}, "next_atom_beyond_those_A": 2.75, "Voronoi_volume_A3": 12.5}, "nearest_atom_to_that_site_now_A": 1.94, "Al_to_that_A": 2.75, "over_the_lowest_form_eV": {"r²SCAN": 1.21}}, {"form": "C", "Al": {"height_A": 0.26, "neighbours_A": {"N": [1.96, 1.96, 1.98, 2.0, 2.03]}, "next_atom_beyond_those_A": 2.74, "Voronoi_volume_A3": 10.1, "from_the_nearest_Ta_site_A": 0.25, "Bader_charge_e": 2.48}, "emptiest_Ta_site_before_it_was_emptied": {"height_A": 2.55, "neighbours_A": {"N": [2.12, 2.12, 2.15, 2.15, 2.25, 2.25]}, "next_atom_beyond_those_A": 2.88, "Voronoi_volume_A3": 10.5}, "nearest_atom_to_that_site_now_A": 2.24, "Al_to_that_A": 2.93, "over_the_lowest_form_eV": {"r²SCAN": 1.58}}, {"form": "D", "Al": {"height_A": 1.47, "neighbours_A": {"N": [1.86, 1.86, 1.98, 2.02]}, "next_atom_beyond_those_A": 2.74, "Voronoi_volume_A3": 11.0, "from_the_nearest_Ta_site_A": 0.3, "Bader_charge_e": 2.49}, "emptiest_Ta_site_before_it_was_emptied": {"height_A": 0.33, "neighbours_A": {"N": [2.06, 2.08, 2.18, 2.18, 2.18]}, "next_atom_beyond_those_A": 2.88, "Voronoi_volume_A3": 12.7}, "nearest_atom_to_that_site_now_A": 2.06, "Al_to_that_A": 2.74, "over_the_lowest_form_eV": {"r²SCAN": 1.89}}, {"form": "E", "Al": {"height_A": 0.97, "neighbours_A": {"N": [2.06, 2.09, 2.13, 2.14]}, "next_atom_beyond_those_A": 2.76, "Voronoi_volume_A3": 13.8, "from_the_nearest_Ta_site_A": 0.04, "Bader_charge_e": 1.69, "moment_muB": 0.0}, "emptiest_Ta_site_before_it_was_emptied": {"height_A": 1.6, "neighbours_A": {"N": [2.0, 2.06, 2.08, 2.08]}, "next_atom_beyond_those_A": 2.75, "Voronoi_volume_A3": 12.5}, "nearest_atom_to_that_site_now_A": 1.96, "Al_to_that_A": 3.18, "over_the_lowest_form_eV": {"r²SCAN": 1.97}}, {"form": "F", "Al": {"height_A": 1.06, "neighbours_A": {"N": [1.98, 2.01, 2.07, 2.09]}, "next_atom_beyond_those_A": 2.76, "Voronoi_volume_A3": 14.7, "from_the_nearest_Ta_site_A": 0.13, "Bader_charge_e": 1.76}, "emptiest_Ta_site_before_it_was_emptied": {"height_A": 1.42, "neighbours_A": {"N": [1.96, 2.06]}, "next_atom_beyond_those_A": 2.88, "Voronoi_volume_A3": 17.0}, "nearest_atom_to_that_site_now_A": 2.06, "Al_to_that_A": 3.13, "over_the_lowest_form_eV": {"r²SCAN": 2.11}}, {"form": "G", "Al": {"height_A": 1.54, "neighbours_A": {"N": [1.87, 1.87, 1.95, 1.97]}, "next_atom_beyond_those_A": 2.81, "Voronoi_volume_A3": 11.0, "from_the_nearest_Ta_site_A": 0.24, "Bader_charge_e": 2.48, "moment_muB": 0.0}, "emptiest_Ta_site_before_it_was_emptied": {"height_A": 0.33, "neighbours_A": {"N": [2.06, 2.08, 2.18, 2.18, 2.18]}, "next_atom_beyond_those_A": 2.88, "Voronoi_volume_A3": 12.7}, "nearest_atom_to_that_site_now_A": 1.54, "Al_to_that_A": 4.09, "host_atoms_well_off_their_sites": 1, "over_the_lowest_form_eV": {"r²SCAN": 3.11}}, {"form": "H", "Al": {"height_A": 0.67, "neighbours_A": {"N": [1.85, 1.93]}, "next_atom_beyond_those_A": 2.56, "Voronoi_volume_A3": 14.5, "from_the_nearest_Ta_site_A": 1.34, "moment_muB": -0.0}, "emptiest_Ta_site_before_it_was_emptied": {"height_A": 0.33, "neighbours_A": {"N": [2.06, 2.08, 2.18, 2.18, 2.18]}, "next_atom_beyond_those_A": 2.88, "Voronoi_volume_A3": 12.7}, "nearest_atom_to_that_site_now_A": 1.72, "Al_to_that_A": 3.45, "host_atoms_well_off_their_sites": 1, "over_the_lowest_form_eV": {"r²SCAN": 3.15}}], "main_hops": [{"hop": 1, "between_forms": ["B", "B"], "atoms_that_move_A": [["Al", 2.6]], "Al_at_the_top": {"height_A": 2.12, "neighbours_A": {"N": [1.82, 2.12, 2.12, 2.21, 2.21]}, "next_atom_beyond_those_A": 2.74, "Voronoi_volume_A3": 11.5, "Bader_charge_e": 2.42}, "top_over_its_two_ends_eV": {"r²SCAN": [0.79, 0.79]}, "top_over_the_lowest_form_eV": {"r²SCAN": 2.0}}, {"hop": 2, "between_forms": ["G", "D"], "atoms_that_move_A": [["Ta", 1.54]], "Ta_at_the_top": {"height_A": 0.34, "neighbours_A": {"N": [2.01, 2.01, 2.12]}, "next_atom_beyond_those_A": 2.61, "Voronoi_volume_A3": 13.8, "Bader_charge_e": 2.01}, "top_over_its_two_ends_eV": {"r²SCAN": [0.56, 1.77]}, "top_over_the_lowest_form_eV": {"r²SCAN": 3.67}}, {"hop": 3, "between_forms": ["C", "H"], "atoms_that_move_A": [["Ta", 1.72], ["Al", 1.58]], "Al_at_the_top": {"height_A": 0.66, "neighbours_A": {"N": [1.84, 1.92]}, "next_atom_beyond_those_A": 2.58, "Voronoi_volume_A3": 14.2, "moment_muB": 0.0}, "top_over_its_two_ends_eV": {"r²SCAN": [3.0, 1.43]}, "top_over_the_lowest_form_eV": {"r²SCAN": 4.57}}, {"hop": 4, "between_forms": ["E", "F"], "atoms_that_move_A": [["Ta", 3.33]], "Ta_at_the_top": {"height_A": 0.43, "neighbours_A": {"N": [1.87, 2.16]}, "next_atom_beyond_those_A": 2.63, "Voronoi_volume_A3": 16.7, "Bader_charge_e": 0.91}, "top_over_its_two_ends_eV": {"r²SCAN": [3.47, 3.33]}, "top_over_the_lowest_form_eV": {"r²SCAN": 5.44}}], "lowest_route_along_[0001]": {"hops_in_a_repeat": 7, "repeat_A": {"[0001]": 2.88, "[4-510]": 0.0}, "highest_hop": 2, "migration_barrier_eV": {"r²SCAN": 3.67, "PBEsol": 3.5, "RPBE": 3.39}}, "lowest_route_along_[4-510]": {"hops_in_a_repeat": 21, "repeat_A": {"[0001]": 0.0, "[4-510]": 7.77}, "highest_hop": 4, "migration_barrier_eV": {"r²SCAN": 5.44, "PBEsol": 5.03, "RPBE": 4.96}}}], "result": {"in the perfect crystal": {"migration_barrier_eV": {"r²SCAN": 3.39, "PBEsol": 3.39, "RPBE": 3.16}}, "along [0001]": {"migration_barrier_eV": {"r²SCAN": 3.67, "PBEsol": 3.5, "RPBE": 3.39}}, "along [4-510]": {"migration_barrier_eV": {"r²SCAN": 5.44, "PBEsol": 5.03, "RPBE": 4.96}}, "segregation_energy_eV_negative_if_bound": {"r²SCAN": -1.44, "PBEsol": -1.0, "RPBE": -1.09}, "easiest_top_over_the_lowest_state_in_the_perfect_crystal_eV": {"r²SCAN": 2.23, "PBEsol": 2.51, "RPBE": 2.31}, "easiest_direction_less_the_perfect_crystal_eV": {"r²SCAN": 0.28, "PBEsol": 0.11, "RPBE": 0.23}, "agreement": "The methods agree on the sign. In r²SCAN, PBEsol and RPBE the migration barrier is higher along the boundary. They span 0.17 eV, or 61% of the largest.", "with_the_segregation_energy_counted": {"about": "That difference plus the segregation energy is the change in the activation energy of the flux that this defect carries, while it's dilute and in equilibrium with the perfect crystal. A strongly bound one soon fills its sites, and then gains less. Another defect may carry more.", "easiest_direction_less_the_perfect_crystal_eV": {"r²SCAN": -1.16, "PBEsol": -0.89, "RPBE": -0.85}, "agreement": "The methods agree on the sign. In r²SCAN, PBEsol and RPBE that flux has a lower activation energy along the boundary. They span 0.31 eV, or 27% of the largest."}, "log10_rates": {"about": "The common logarithm of (kT/h) exp(−E/kT), per second, with that migration barrier as E. The prefactor is assumed, and entropies and correlation are left out, so it may be off by a few powers of ten. It's for a defect that is already there.", "at_100_C": {"easiest direction": {"r²SCAN": -36.7, "PBEsol": -34.4, "RPBE": -32.9, "spread": 3.8}, "perfect crystal": {"r²SCAN": -32.9, "PBEsol": -32.9, "RPBE": -29.8, "spread": 3.1}}, "at_400_C": {"easiest direction": {"r²SCAN": -14.3, "PBEsol": -13.1, "RPBE": -12.2, "spread": 2.1}, "perfect crystal": {"r²SCAN": -12.2, "PBEsol": -12.2, "RPBE": -10.5, "spread": 1.7}}}}, "structures": {"of": "Al in place of Ta, with one Ta vacancy, at the boundary, relaxed in r²SCAN", "cell_A": [[5.7695, 7.7693, 0.0], [-5.7695, 7.7693, 0.0], [0.0, 0.0, 26.0802]], "boundary_at_z_A": 13.04, "symbols": "N N N N N N N N N N N N Ta Ta Ta Ta Ta Ta Ta Ta Ta Ta Ta Ta Ta Ta Ta Ta N N N N N N N N N N N N N N N N N N N N N N N N N N N N N N N N N N N N N N N N N N N N N N N N N N N N N N N N N N N N N N N N N N N N N N N N N N N N N N N N N N N N N N N N N N N N Ta Ta Ta Ta Ta Ta Ta Ta Ta Ta Ta Ta Ta Ta Ta Ta Ta Ta Ta Ta Ta Ta Ta Ta Ta Ta Ta Ta Ta Ta Ta Ta Ta Ta Ta Ta Ta Ta Ta Ta Ta Ta Ta Ta Ta Ta Ta Ta Ta Ta Ta Ta Ta Ta Ta Ta Ta Ta Ta Ta Ta Ta Ta Ta Ta Ta Ta Ta Ta Ta Ta Ta Ta Ta Ta Ta Ta Ta Ta Ta Ta Ta Ta Ta Ta Ta Al", "lowest_form_A": [[-1.44, 12.62, 1.13], [-1.44, 9.42, 24.72], [-2.88, 11.55, 25.09], [1.44, 4.85, 1.13], [1.44, 1.65, 24.72], [0.0, 3.78, 25.09], [1.44, 12.62, 1.13], [1.44, 9.42, 24.72], [0.0, 11.55, 25.09], [4.33, 12.62, 1.13], [4.33, 9.42, 24.72], [2.88, 11.55, 25.09], [-1.44, 10.6, 0.33], [-1.44, 14.56, 1.42], [-1.44, 12.93, 24.48], [-2.88, 7.93, 25.13], [1.44, 2.83, 0.33], [1.44, 6.79, 1.42], [1.44, 5.16, 24.48], [0.0, 0.16, 25.13], [1.44, 10.6, 0.33], [1.44, 14.56, 1.42], [1.44, 12.93, 24.48], [0.0, 7.93, 25.13], [4.33, 10.6, 0.33], [4.33, 14.56, 1.42], [4.33, 12.93, 24.48], [2.88, 7.93, 25.13], [-1.44, 10.38, 2.4], [-1.44, 15.42, 3.29], [-1.44, 12.6, 4.14], [-1.45, 9.79, 5.09], [-1.45, 14.8, 6.05], [-1.45, 12.03, 7.01], [-1.41, 9.34, 7.92], [-1.44, 14.24, 8.93], [-1.47, 11.53, 9.73], [-1.31, 8.78, 11.02], [-1.44, 13.86, 11.68], [-2.87, 11.66, 12.02], [-1.44, 10.66, 14.21], [-1.44, 12.92, 15.43], [-1.44, 7.89, 16.34], [-1.44, 10.7, 17.19], [-1.44, 13.5, 18.14], [-1.44, 8.5, 19.09], [-1.44, 11.28, 20.06], [-1.44, 14.04, 21.02], [-1.44, 9.06, 21.97], [-1.44, 11.72, 22.8], [-1.44, 14.82, 23.82], [1.44, 2.61, 2.4], [1.44, 7.65, 3.29], [1.44, 4.83, 4.15], [1.45, 2.02, 5.09], [1.44, 7.03, 6.05], [1.44, 4.26, 7.02], [1.41, 1.56, 7.91], [1.43, 6.47, 8.94], [1.48, 3.75, 9.76], [1.47, 0.81, 10.84], [1.46, 6.1, 11.67], [-0.03, 4.01, 12.07], [1.44, 2.91, 14.15], [1.45, 5.15, 15.44], [1.44, 0.11, 16.32], [1.44, 2.94, 17.19], [1.44, 5.74, 18.14], [1.44, 0.73, 19.09], [1.44, 3.51, 20.06], [1.44, 6.27, 21.02], [1.44, 1.29, 21.97], [1.44, 3.96, 22.8], [1.44, 7.05, 23.82], [1.44, 10.38, 2.4], [1.45, 15.42, 3.29], [1.45, 12.6, 4.15], [1.44, 9.8, 5.1], [1.46, 14.81, 6.08], [1.46, 12.03, 7.01], [1.42, 9.25, 7.99], [1.38, 14.14, 8.93], [1.43, 11.54, 9.76], [1.4, 8.51, 10.77], [1.47, 13.91, 11.65], [-0.02, 11.67, 12.02], [1.45, 10.69, 14.16], [1.44, 12.92, 15.43], [1.44, 7.88, 16.32], [1.45, 10.7, 17.19], [1.44, 13.5, 18.14], [1.44, 8.5, 19.09], [1.44, 11.28, 20.06], [1.44, 14.04, 21.02], [1.44, 9.06, 21.97], [1.44, 11.72, 22.8], [1.44, 14.82, 23.82], [4.33, 10.38, 2.4], [4.32, 15.42, 3.3], [4.32, 12.6, 4.15], [4.32, 9.8, 5.1], [4.31, 14.81, 6.08], [4.32, 12.03, 7.02], [4.34, 9.25, 7.99], [4.38, 14.16, 8.94], [4.33, 11.56, 9.77], [4.37, 8.47, 10.74], [4.3, 13.94, 11.65], [2.88, 11.76, 12.04], [4.32, 10.69, 14.16], [4.33, 12.92, 15.42], [4.33, 7.88, 16.31], [4.33, 10.7, 17.18], [4.33, 13.5, 18.14], [4.33, 8.5, 19.08], [4.33, 11.28, 20.06], [4.33, 14.04, 21.02], [4.33, 9.06, 21.97], [4.33, 11.72, 22.8], [4.33, 14.82, 23.82], [-2.88, 11.97, 2.54], [-2.88, 9.23, 3.49], [-2.89, 14.26, 4.43], [-2.89, 11.48, 5.42], [-2.88, 8.73, 6.42], [-2.89, 13.7, 7.34], [-2.88, 10.9, 8.28], [-2.88, 13.1, 10.26], [-2.87, 15.37, 12.07], [-1.44, 12.66, 13.37], [-1.45, 8.71, 14.47], [-2.88, 11.32, 15.59], [-2.88, 14.07, 16.52], [-2.89, 9.04, 17.47], [-2.88, 11.83, 18.47], [-2.88, 14.6, 19.42], [-2.88, 9.6, 20.38], [-2.88, 12.38, 21.37], [-2.88, 15.16, 22.3], [-2.88, 10.19, 23.31], [-0.0, 4.2, 2.55], [0.0, 1.47, 3.48], [-0.0, 6.49, 4.43], [-0.0, 3.71, 5.42], [0.0, 0.94, 6.38], [-0.0, 5.92, 7.35], [0.0, 3.14, 8.32], [0.13, 0.37, 9.26], [-0.0, 5.34, 10.25], [1.35, 2.66, 11.52], [0.03, 7.59, 12.13], [1.46, 4.94, 13.38], [1.46, 0.95, 14.45], [0.0, 3.56, 15.58], [0.0, 6.29, 16.52], [0.0, 1.27, 17.46], [0.0, 4.06, 18.47], [0.0, 6.84, 19.42], [0.0, 1.84, 20.38], [0.0, 4.61, 21.37], [0.0, 7.39, 22.3], [0.0, 2.42, 23.31], [0.0, 11.97, 2.54], [-0.0, 9.24, 3.48], [0.0, 14.26, 4.43], [0.0, 11.48, 5.42], [-0.0, 8.71, 6.39], [0.0, 13.69, 7.34], [-0.01, 10.93, 8.28], [-0.13, 8.16, 9.29], [-0.0, 13.09, 10.24], [1.48, 10.4, 11.48], [0.01, 15.37, 12.1], [1.42, 12.72, 13.36], [1.44, 8.73, 14.45], [0.0, 11.33, 15.59], [0.0, 14.06, 16.52], [0.0, 9.04, 17.47], [0.0, 11.83, 18.47], [0.0, 14.6, 19.41], [0.0, 9.6, 20.38], [0.0, 12.38, 21.37], [0.0, 15.16, 22.3], [0.0, 10.19, 23.31], [2.88, 11.97, 2.55], [2.88, 9.24, 3.48], [2.88, 14.26, 4.46], [2.88, 11.48, 5.44], [2.88, 8.69, 6.38], [2.88, 13.7, 7.4], [2.88, 10.91, 8.34], [2.88, 8.14, 9.26], [2.88, 13.1, 10.23], [4.32, 10.34, 11.42], [2.92, 15.46, 11.99], [4.32, 12.73, 13.36], [4.34, 8.75, 14.44], [2.88, 11.33, 15.58], [2.88, 14.07, 16.52], [2.89, 9.04, 17.46], [2.89, 11.83, 18.47], [2.88, 14.6, 19.42], [2.89, 9.6, 20.38], [2.88, 12.38, 21.37], [2.88, 15.16, 22.3], [2.88, 10.19, 23.31], [-1.43, 10.59, 11.39]], "top_of_the_easiest_route_A": [[-1.44, 12.62, 1.13], [-1.44, 9.42, 24.72], [-2.88, 11.55, 25.09], [1.44, 4.85, 1.13], [1.44, 1.65, 24.72], [0.0, 3.78, 25.09], [1.44, 12.62, 1.13], [1.44, 9.42, 24.72], [0.0, 11.55, 25.09], [4.33, 12.62, 1.13], [4.33, 9.42, 24.72], [2.88, 11.55, 25.09], [-1.44, 10.6, 0.33], [-1.44, 14.56, 1.42], [-1.44, 12.93, 24.48], [-2.88, 7.93, 25.13], [1.44, 2.83, 0.33], [1.44, 6.79, 1.42], [1.44, 5.16, 24.48], [0.0, 0.16, 25.13], [1.44, 10.6, 0.33], [1.44, 14.56, 1.42], [1.44, 12.93, 24.48], [0.0, 7.93, 25.13], [4.33, 10.6, 0.33], [4.33, 14.56, 1.42], [4.33, 12.93, 24.48], [2.88, 7.93, 25.13], [-1.44, 10.39, 2.4], [-1.44, 15.43, 3.29], [-1.44, 12.61, 4.15], [-1.44, 9.81, 5.11], [-1.44, 14.81, 6.06], [-1.44, 12.05, 7.03], [-1.45, 9.3, 8.0], [-1.45, 14.25, 8.96], [-1.46, 11.55, 9.8], [-1.45, 8.74, 10.91], [-1.52, 13.91, 11.83], [-2.84, 11.64, 12.07], [-1.44, 10.49, 14.32], [-1.52, 12.9, 15.36], [-1.44, 7.84, 16.39], [-1.44, 10.68, 17.21], [-1.44, 13.48, 18.13], [-1.44, 8.48, 19.1], [-1.44, 11.26, 20.06], [-1.44, 14.03, 21.02], [-1.44, 9.05, 21.97], [-1.44, 11.72, 22.8], [-1.44, 14.82, 23.82], [1.44, 2.62, 2.4], [1.44, 7.66, 3.29], [1.44, 4.84, 4.15], [1.44, 2.04, 5.11], [1.44, 7.04, 6.06], [1.44, 4.28, 7.03], [1.44, 1.52, 8.0], [1.44, 6.48, 8.95], [1.45, 3.78, 9.82], [1.44, 0.82, 10.81], [1.45, 6.1, 11.76], [-0.07, 3.99, 12.07], [1.5, 2.87, 14.19], [1.52, 5.14, 15.36], [1.44, 0.08, 16.34], [1.44, 2.92, 17.18], [1.44, 5.71, 18.14], [1.44, 0.72, 19.09], [1.44, 3.49, 20.06], [1.44, 6.26, 21.02], [1.44, 1.28, 21.97], [1.44, 3.95, 22.8], [1.44, 7.05, 23.82], [1.44, 10.39, 2.4], [1.44, 15.43, 3.29], [1.44, 12.61, 4.15], [1.44, 9.81, 5.1], [1.44, 14.82, 6.06], [1.44, 12.06, 7.02], [1.44, 9.28, 7.98], [1.45, 14.28, 8.94], [1.45, 11.64, 9.72], [1.41, 8.52, 10.78], [1.42, 13.91, 11.68], [0.07, 11.66, 12.03], [1.41, 10.66, 14.21], [1.39, 12.9, 15.38], [1.45, 7.87, 16.34], [1.44, 10.69, 17.18], [1.44, 13.48, 18.13], [1.45, 8.49, 19.09], [1.44, 11.26, 20.06], [1.44, 14.03, 21.02], [1.44, 9.05, 21.97], [1.44, 11.72, 22.8], [1.44, 14.82, 23.82], [4.33, 10.39, 2.4], [4.33, 15.43, 3.29], [4.33, 12.61, 4.15], [4.33, 9.81, 5.11], [4.33, 14.82, 6.06], [4.33, 12.05, 7.03], [4.32, 9.28, 7.98], [4.32, 14.29, 8.95], [4.32, 11.63, 9.75], [4.33, 8.51, 10.75], [4.33, 13.93, 11.67], [2.88, 11.77, 12.07], [4.35, 10.7, 14.19], [4.36, 12.91, 15.4], [4.33, 7.88, 16.32], [4.34, 10.7, 17.17], [4.33, 13.48, 18.13], [4.33, 8.49, 19.08], [4.33, 11.26, 20.05], [4.33, 14.03, 21.02], [4.33, 9.05, 21.96], [4.33, 11.72, 22.8], [4.33, 14.81, 23.82], [-2.88, 11.98, 2.55], [-2.88, 9.25, 3.49], [-2.89, 14.27, 4.43], [-2.89, 11.5, 5.44], [-2.89, 8.72, 6.39], [-2.89, 13.72, 7.36], [-2.88, 10.96, 8.34], [-2.88, 8.2, 9.29], [-2.87, 13.11, 10.3], [-2.89, 15.46, 12.06], [-3.5, 13.0, 13.38], [-1.42, 8.61, 14.5], [-2.85, 11.25, 15.61], [-2.87, 14.04, 16.51], [-2.89, 9.01, 17.48], [-2.88, 11.81, 18.48], [-2.88, 14.59, 19.41], [-2.88, 9.59, 20.38], [-2.88, 12.37, 21.37], [-2.88, 15.15, 22.3], [-2.88, 10.19, 23.31], [0.0, 4.21, 2.55], [-0.0, 1.48, 3.49], [-0.0, 6.5, 4.43], [-0.0, 3.72, 5.44], [-0.0, 0.94, 6.38], [-0.0, 5.95, 7.36], [0.0, 3.17, 8.34], [0.0, 0.4, 9.26], [0.0, 5.35, 10.28], [1.36, 2.69, 11.64], [-0.02, 7.62, 12.1], [1.44, 0.92, 14.45], [0.04, 3.55, 15.56], [0.02, 6.28, 16.5], [0.0, 1.25, 17.45], [0.0, 4.04, 18.46], [0.0, 6.82, 19.41], [0.0, 1.82, 20.37], [0.0, 4.6, 21.37], [0.0, 7.38, 22.3], [0.0, 2.42, 23.31], [-0.0, 11.98, 2.55], [-0.0, 9.25, 3.49], [-0.0, 14.27, 4.43], [-0.0, 11.5, 5.43], [-0.0, 8.72, 6.39], [-0.0, 13.72, 7.36], [-0.01, 10.96, 8.32], [-0.02, 8.19, 9.28], [-0.03, 13.09, 10.33], [1.49, 10.43, 11.34], [-0.04, 15.39, 12.08], [1.44, 12.67, 13.32], [1.47, 8.7, 14.46], [-0.04, 11.3, 15.58], [-0.02, 14.05, 16.48], [0.01, 9.02, 17.48], [0.0, 11.81, 18.46], [0.0, 14.59, 19.4], [0.0, 9.59, 20.38], [0.0, 12.37, 21.37], [0.0, 15.15, 22.3], [0.0, 10.19, 23.31], [2.88, 11.98, 2.55], [2.88, 9.25, 3.49], [2.88, 14.27, 4.43], [2.88, 11.5, 5.43], [2.88, 8.71, 6.38], [2.88, 13.73, 7.35], [2.89, 10.95, 8.32], [2.88, 8.16, 9.24], [2.88, 13.17, 10.25], [4.29, 10.4, 11.38], [2.87, 15.38, 12.11], [4.29, 12.72, 13.34], [4.33, 8.76, 14.45], [2.88, 11.32, 15.58], [2.88, 14.04, 16.51], [2.89, 9.03, 17.45], [2.89, 11.81, 18.46], [2.88, 14.58, 19.41], [2.89, 9.59, 20.37], [2.89, 12.37, 21.37], [2.88, 15.15, 22.3], [2.88, 10.19, 23.31], [-1.39, 10.62, 11.51]]}, "notes_on_the_results": {"doubts": ["For Al in place of Ta, with one Ta vacancy, in the perfect crystal: the final single point at its lowest form is magnetic, which lowers it by 0.06 eV in r²SCAN, and it wasn't relaxed in that state.", "For Al in place of Ta, with one Ta vacancy, in the perfect crystal: the final single point at its highest point in any direction is magnetic, which lowers it by 0.09 eV in r²SCAN, and it wasn't relaxed in that state."]}, "run_times": ["search for forms and paths on the learned potential PET-MAD, 3 runs (207 atoms): 49 to 11,008 s each on 16 vCPUs (AMD EPYC, AMD EPYC 9755).", "r²SCAN relaxations of forms, paths and saddles in the DFT code, 79 runs (207 atoms): 302 to 5,591 s each on 16 vCPUs (AMD EPYC, AMD EPYC 9755, Intel Xeon, Intel Xeon 6975P-C, Intel Xeon Platinum 8488C).", "search for forms and paths on the learned potential PET-MAD, 21 runs (127 to 207 atoms): 2 to 3,015 s each on 8 vCPUs (AMD EPYC, AMD EPYC 9755, Intel Xeon).", "r²SCAN relaxations of forms, paths and saddles in the DFT code, 35 runs (207 atoms): 17 to 109 s each on one H100.", "force constants on the learned potential PET-MAD, from which DFT's optimiser starts, 27 runs (207 atoms): 56 to 126 s each on 8 vCPUs (AMD EPYC, AMD EPYC 9755, Intel Xeon).", "r²SCAN single point, with a search for lower electronic states, in the DFT code, 19 runs (127 to 432 atoms): 59 to 420 s each on one H100.", "PBEsol stresses of the perfect crystal, for its lattice, in the DFT code (2 atoms): 7 s on 16 vCPUs (AMD EPYC).", "PBEsol single point, with a search for lower electronic states, in the DFT code, 6 runs (127 to 207 atoms): 27 to 44 s each on one H100.", "RPBE stresses of the perfect crystal, for its lattice, in the DFT code (2 atoms): 10 s on 16 vCPUs (AMD EPYC).", "RPBE single point, with a search for lower electronic states, in the DFT code, 6 runs (127 to 207 atoms): 35 to 104 s each on one H100.", "r²SCAN single point, with a search for lower electronic states, in the DFT code, 2 runs (128 to 208 atoms): 491 to 4,713 s each on 16 vCPUs (AMD EPYC, AMD EPYC 9755).", "PBEsol single point, with a search for lower electronic states, in the DFT code, 2 runs (128 to 208 atoms): 308 to 1,397 s each on 16 vCPUs (AMD EPYC, Intel Xeon 6975P-C).", "RPBE single point, with a search for lower electronic states, in the DFT code, 2 runs (128 to 208 atoms): 261 to 1,373 s each on 16 vCPUs (AMD EPYC, Intel Xeon 6975P-C).", "r²SCAN relaxations of forms, paths and saddles in the DFT code, 16 runs (127 atoms): 226 to 2,984 s each on 8 vCPUs (AMD EPYC, AMD EPYC 9755, Intel Xeon).", "r²SCAN relaxation (127 atoms): 360 s on 8 vCPUs (Intel Xeon).", "r²SCAN relaxation (431 atoms): 41 s on one H100."]}